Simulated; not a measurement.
{"material": "Fm-3m MgS(100) on Aea2 Si₂CN₄(100)", "family": "junctions of semiconductors and insulators", "design": {"substrate": "Si2CN4", "film": "MgS", "fit": 1}, "method": "One abrupt interface between two stoichiometric slabs in vacuum, at 0 K, with the film strained to the substrate. Indices are on the axes of each space group's standard setting. Each crystal was relaxed beforehand in r²SCAN+rVV10 in VASP. The learned potential PET-MAD ranked its faces and endings, and with D3 chose the arrangement, and but for magnetic metals and some other magnets set the film's thinning and inner displacements and each slab's far face, which DFT holds as they are. r²SCAN+rVV10 in our DFT code (PAW, 480 eV, dipole correction) relaxed up to 6 Å on each side of the interface, and the same atoms of each slab alone, for up to three pairs of endings. The values are those of the pair with the highest work of separation less the cost of its two cuts, which is the potential's less what the bare slabs gain in DFT. Band edges are those of the unstrained bulk crystals in HSE06, plus any spin–orbit shift from r²SCAN in VASP, lined up by the atoms' potentials in each slab's middle, and followed to the interface along any field there.", "check_against_measurements": {"summary": "The valence offsets were compared with published measurements on 103 pairs, whatever face was measured, and the conduction offsets on 40, many of them derived from measured gaps. They were 0.91 and 0.93 eV off (root mean square). Half of the valence offsets were within 0.38 eV, but 19 missed by over 1 eV, and the worst by 3.9 eV. Sorted afterwards, those with a face that is said to be made neutral by a partly filled plane, or with a warning of a field, did no better than predicting no change, and those with a gap of over 6 eV were about 1.2 eV off. The work and the dipole are unchecked. About a fifth of the library was added after this comparison: most of its magnets, ordered alloys and semimetals, every crystal of over 24 atoms, and those with Pr, Nd or a noble gas.", "properties": {"valence offset": {"bar": "missed, with a mean error in a change of 0.92 eV, against a bar of 0.35 and 1.76 for predicting no change", "least_change_taken_as_resolved": "0.95 eV"}, "conduction offset": {"bar": "missed, with a mean error in a change of 0.70 eV, against a bar of 0.35 and 1.42 for predicting no change", "least_change_taken_as_resolved": "0.95 eV"}}}, "known_limit": "Our DFT code often warns that a k-mesh, which is shifted off Γ, lacks the crystal's symmetry. For 107 bulk crystals with that warning, the HSE06 gaps were within 0.1 eV of VASP's. Its effect on the slabs is untested.", "warnings": ["Nothing tests how far the two crystals would react in time, or whether this interface could be grown. Other faces, endings or oxygen contents can give very different values."], "substrate": {"formula": "Si2CN4", "space_group": "Aea2", "lattice_lengths_A": [5.447, 13.937, 4.835], "face": "(100)", "cells_in_the_ending": 1, "outer_planes_before_relaxing": "SiN, CN₂ at 0.7 Å, SiN at 1.3 Å, SiN at 2.8 Å", "on_the_relaxed_bare_face": "each element's outermost atom lies at a depth of 0.0 Å for N, 0.4 Å for C and 0.5 Å for Si", "hse06_gap_eV": 5.77, "r2scan_rvv10_gap_without_spin_orbit_coupling_eV": 4.9, "spin_orbit_coupling_included": false, "bare_ionisation_energy_eV": 7.69, "bare_electron_affinity_eV": 1.92}, "film": {"formula": "MgS", "space_group": "Fm-3m", "lattice_lengths_A": [5.18, 5.18, 5.18], "face": "(100)", "cells_in_the_ending": 1, "outer_planes_before_relaxing": "MgS, MgS at 2.6 Å", "on_the_relaxed_bare_face": "each element's outermost atom lies at a depth of 0.0 Å for S and 0.2 Å for Mg", "note": "The lattice lengths are the unstrained crystal's, and the bare levels the strained film's.", "hse06_gap_eV": 3.83, "r2scan_rvv10_gap_without_spin_orbit_coupling_eV": 3.46, "spin_orbit_coupling_included": false, "bare_ionisation_energy_eV": 6.0, "bare_electron_affinity_eV": 2.17}, "fit": "8 cells of MgS(100) on 3 of Si₂CN₄(100), with [010] along [01-3], in 101.1 Å² and 259 atoms; the film is strained by −1.0% and −4.9% in the plane and +2.0% along its normal", "values": {"valence_offset_eV": 0.15, "conduction_offset_eV": -1.78, "work_of_separation_J_per_m2": 0.68, "shortest_distance_across_A": 2.02, "interface_dipole_eV": -1.53, "alignment": "straddling (type I), with the lower conduction edge in MgS and the higher valence edge in MgS"}, "standard_errors": {}, "definitions": {"valence_offset_eV": "The film's valence edge less the substrate's.", "conduction_offset_eV": "The film's conduction edge less the substrate's.", "work_of_separation_J_per_m2": "The energy to part the interface into two relaxed slabs, with the film still strained.", "shortest_distance_across_A": "The shortest distance between an atom of the substrate and one of the film.", "interface_dipole_eV": "How far joining raises the film's levels against the substrate's, from where a common vacuum level puts them."}, "search": ["the learned potential PET-MAD, with D3's dispersion, relaxed 32 placings, and has a work of separation of 0.75 J/m² for this one", "Si₂CN₄ ends, before relaxing and in one cell of its face, in SiN, CN₂ at 0.7 Å, SiN at 1.3 Å, SiN at 2.8 Å", "MgS ends, before relaxing and in one cell of its face, in MgS, MgS at 2.6 Å"], "other_endings": [], "bonding": "shortest distance across 2.02 Å (Mg–N, the film's atom first); contacts within 1.17 times their covalent radii and 0.7 Å of both atoms' shortest: Mg–N 4.0 per nm² at 2.02–2.26 Å, S–Si 3.0 per nm² at 2.20–2.28 Å, Mg–Si 1.0 per nm² at 2.80 Å", "structure": {"cell_A": [[7.253, 6.968, 0.0], [-7.253, 6.968, 0.0], [0.0, 0.0, 50.4]], "symbols": "N Si N C N Si N N Si N C N Si N N Si N C N Si N N Si N C N Si N N Si N C N Si N N Si N C N Si N N Si N C N Si N N Si N C N Si N N Si N C N Si N N Si N C N Si N N Si N C N Si N N Si N C N Si N N Si N C N Si N N Si N C N Si N N Si N C N Si N N Si N C N Si N N Si N C N Si N N Si N C N Si N N Si N C N Si N N Si N C N Si N N Si N C N Si N Mg S Mg S Mg S Mg S Mg S Mg S Mg S Mg S Mg S Mg S Mg S Mg S Mg S Mg S Mg S Mg S Mg S Mg S Mg S Mg S Mg S Mg S Mg S Mg S Mg S Mg S Mg S Mg S Mg S Mg S Mg S Mg S Mg S Mg S Mg S Mg S Mg S Mg S Mg S Mg S Mg S Mg S Mg S Mg S Mg S Mg S Mg S Mg S Mg S Mg S Mg S Mg S Mg S Mg S Mg S Mg S", "substrate_atoms": 147, "positions_from_the_learned_potential_A": [[1.68, 9.65, 7.31], [0.19, 9.3, 7.8], [-0.53, 7.8, 7.73], [-0.29, 6.6, 7.76], [-4.99, 5.42, 7.79], [2.4, 10.76, 8.32], [-0.75, 10.46, 8.6], [1.68, 10.71, 9.94], [0.0, 11.07, 10.06], [-0.27, 12.73, 10.24], [2.2, 6.93, 10.54], [2.19, 8.1, 10.82], [2.42, 9.76, 11.16], [-0.75, 10.16, 11.32], [1.68, 10.14, 12.68], [0.01, 9.78, 12.83], [-0.27, 8.16, 13.21], [-0.24, 6.97, 13.36], [-5.11, 5.77, 13.5], [2.42, 11.12, 13.88], [-0.74, 10.77, 14.04], [1.68, 10.77, 15.4], [0.01, 11.12, 15.55], [-0.27, 12.74, 15.94], [2.18, 6.97, 16.08], [2.14, 8.16, 16.22], [2.42, 9.78, 16.6], [-0.74, 10.14, 16.76], [1.68, 10.14, 18.12], [0.01, 9.78, 18.28], [-0.27, 8.16, 18.66], [-0.24, 6.97, 18.8], [-5.11, 5.77, 18.94], [2.42, 11.12, 19.33], [-0.74, 10.77, 19.48], [1.67, 10.74, 20.82], [-0.01, 11.04, 21.02], [-0.28, 12.64, 21.5], [2.19, 6.87, 21.42], [2.17, 8.07, 21.34], [2.44, 9.65, 21.89], [-0.76, 9.96, 22.14], [1.66, 9.97, 23.4], [0.1, 9.29, 23.49], [0.14, 7.56, 23.38], [0.21, 6.5, 23.92], [-4.15, 5.41, 24.47], [2.64, 10.68, 24.63], [-0.63, 9.72, 24.9], [-3.15, 9.65, 7.31], [-4.64, 9.3, 7.8], [-5.37, 7.8, 7.73], [-5.12, 6.6, 7.76], [4.68, 5.42, 7.79], [-2.44, 10.76, 8.32], [1.66, 3.5, 8.6], [-3.16, 10.71, 9.94], [2.42, 4.1, 10.06], [2.15, 5.76, 10.24], [-2.63, 6.93, 10.54], [-2.65, 8.1, 10.82], [-2.41, 9.76, 11.16], [1.67, 3.19, 11.32], [-3.15, 10.14, 12.68], [2.42, 2.82, 12.83], [-5.11, 8.16, 13.21], [-5.08, 6.97, 13.36], [4.56, 5.77, 13.5], [-2.41, 11.12, 13.88], [1.68, 3.8, 14.04], [-3.15, 10.77, 15.4], [2.42, 4.15, 15.55], [2.14, 5.77, 15.94], [-2.66, 6.97, 16.08], [-2.69, 8.16, 16.22], [-2.41, 9.78, 16.6], [1.68, 3.17, 16.76], [-3.15, 10.14, 18.12], [2.42, 2.82, 18.28], [-5.11, 8.16, 18.66], [-5.08, 6.97, 18.8], [4.56, 5.77, 18.94], [-2.41, 11.12, 19.33], [1.68, 3.8, 19.48], [-3.15, 10.72, 20.87], [2.42, 4.07, 21.04], [2.14, 5.67, 21.51], [-2.66, 6.87, 21.53], [-2.72, 8.07, 21.57], [-2.45, 9.67, 22.06], [1.7, 3.02, 22.22], [-3.19, 9.94, 23.67], [2.38, 2.43, 23.73], [-4.77, 7.62, 23.67], [-4.51, 6.52, 24.04], [5.38, 5.34, 24.27], [-1.98, 10.68, 24.74], [1.34, 2.78, 24.99], [-0.73, 2.68, 7.31], [-2.22, 2.33, 7.8], [4.3, 7.8, 7.73], [4.55, 6.6, 7.76], [-0.15, 5.42, 7.79], [-0.02, 3.79, 8.32], [-3.17, 3.5, 8.6], [-0.74, 3.74, 9.94], [-2.42, 4.1, 10.06], [-2.69, 5.76, 10.24], [7.04, 6.93, 10.54], [-0.23, 1.13, 10.82], [0.0, 2.79, 11.16], [-3.16, 3.19, 11.32], [-0.74, 3.17, 12.68], [-2.41, 2.82, 12.83], [4.56, 8.16, 13.21], [4.59, 6.97, 13.36], [-0.27, 5.77, 13.5], [0.01, 4.15, 13.88], [-3.15, 3.8, 14.04], [-0.74, 3.8, 15.4], [-2.41, 4.15, 15.55], [-2.69, 5.77, 15.94], [7.01, 6.97, 16.08], [-0.27, 1.2, 16.22], [0.01, 2.82, 16.6], [-3.15, 3.17, 16.76], [-0.74, 3.17, 18.12], [-2.41, 2.82, 18.28], [4.56, 8.16, 18.66], [4.59, 6.97, 18.8], [-0.27, 5.77, 18.94], [0.01, 4.15, 19.33], [-3.15, 3.8, 19.48], [-0.72, 3.76, 20.84], [-2.4, 4.07, 21.02], [-2.68, 5.67, 21.51], [7.06, 6.87, 21.45], [-0.17, 1.1, 21.41], [0.02, 2.69, 21.97], [4.1, 9.94, 22.1], [-0.86, 2.97, 23.43], [4.82, 9.27, 23.54], [4.87, 7.54, 23.43], [5.1, 6.45, 23.87], [0.35, 5.42, 24.48], [0.01, 3.75, 24.68], [3.94, 9.69, 24.89], [0.27, 5.71, 42.89], [-1.54, 7.45, 43.09], [-1.54, 7.45, 40.45], [0.27, 9.19, 40.35], [-3.35, 9.19, 37.75], [-1.54, 7.45, 37.75], [-1.54, 7.45, 35.1], [-3.35, 5.71, 35.1], [-3.35, 9.19, 32.46], [-1.54, 7.45, 32.46], [-1.56, 7.42, 29.74], [-3.33, 9.17, 29.93], [-3.47, 9.12, 27.47], [-1.62, 7.38, 27.15], [3.9, 9.19, 42.89], [2.09, 10.93, 43.09], [2.09, 10.93, 40.45], [-3.35, 5.71, 40.35], [0.28, 12.68, 37.75], [2.09, 10.94, 37.75], [2.09, 10.94, 35.1], [0.28, 9.19, 35.1], [0.28, 12.68, 32.46], [2.09, 10.94, 32.46], [2.1, 10.91, 29.94], [0.26, 12.61, 29.76], [0.21, 12.7, 27.24], [1.89, 10.91, 26.68], [0.27, 2.22, 42.89], [-1.54, 3.96, 43.09], [-1.54, 3.97, 40.45], [0.27, 5.71, 40.35], [-3.35, 5.71, 37.75], [-1.54, 3.97, 37.75], [-1.54, 3.97, 35.1], [3.9, 9.19, 35.1], [-3.35, 5.71, 32.46], [-1.54, 3.97, 32.46], [-1.51, 3.96, 29.96], [-3.35, 5.64, 29.78], [-3.32, 5.72, 26.57], [-1.2, 3.95, 26.55], [-3.35, 9.19, 42.89], [2.09, 3.96, 43.09], [2.09, 3.97, 40.45], [3.9, 5.71, 40.35], [0.28, 5.71, 37.75], [2.09, 3.97, 37.75], [2.09, 3.97, 35.1], [0.28, 2.23, 35.1], [0.28, 5.71, 32.46], [2.09, 3.97, 32.46], [2.07, 3.99, 29.9], [0.25, 5.73, 29.83], [0.37, 5.76, 27.2], [2.15, 4.04, 27.49], [3.9, 5.71, 42.89], [2.09, 7.45, 43.09], [2.09, 7.45, 40.45], [3.9, 9.19, 40.35], [0.28, 9.19, 37.75], [2.09, 7.45, 37.75], [2.09, 7.45, 35.1], [0.28, 5.71, 35.1], [0.28, 9.19, 32.46], [2.09, 7.45, 32.46], [2.06, 7.52, 29.68], [0.25, 9.24, 29.69], [0.03, 9.14, 26.74], [2.05, 7.53, 27.05], [0.27, 12.68, 42.89], [5.71, 7.45, 43.09], [5.71, 7.45, 40.45], [0.27, 2.22, 40.35], [3.9, 9.19, 37.75], [5.72, 7.45, 37.75], [5.72, 7.45, 35.1], [3.9, 5.71, 35.1], [3.9, 9.19, 32.46], [5.72, 7.45, 32.46], [5.74, 7.51, 29.7], [3.91, 9.25, 29.61], [4.0, 9.1, 26.82], [5.79, 7.46, 27.11], [-3.35, 5.71, 42.89], [-5.16, 7.45, 43.09], [-5.17, 7.45, 40.45], [-3.35, 9.19, 40.35], [0.28, 2.23, 37.75], [-5.16, 7.45, 37.75], [-5.16, 7.45, 35.1], [0.28, 12.68, 35.1], [0.28, 2.23, 32.46], [-5.16, 7.45, 32.46], [-5.16, 7.4, 29.8], [0.28, 2.22, 29.83], [0.63, 2.17, 26.9], [-5.1, 7.3, 27.24], [0.27, 9.19, 42.89], [-1.54, 10.93, 43.09], [-1.54, 10.93, 40.45], [0.27, 12.68, 40.35], [3.9, 5.71, 37.75], [-1.54, 10.94, 37.75], [-1.54, 10.94, 35.1], [-3.35, 9.19, 35.1], [3.9, 5.71, 32.46], [-1.54, 10.94, 32.46], [-1.57, 10.93, 29.96], [3.94, 5.77, 29.9], [3.79, 5.86, 27.39], [-1.92, 10.99, 26.96]], "relaxed_positions_A": [[1.68, 9.65, 7.31], [0.19, 9.3, 7.8], [-0.53, 7.8, 7.73], [-0.29, 6.6, 7.76], [-4.99, 5.42, 7.79], [2.4, 10.76, 8.32], [-0.75, 10.46, 8.6], [1.68, 10.71, 9.94], [0.0, 11.07, 10.06], [-0.27, 12.73, 10.24], [2.2, 6.93, 10.54], [2.19, 8.1, 10.82], [2.42, 9.76, 11.16], [-0.75, 10.16, 11.32], [1.68, 10.14, 12.68], [0.01, 9.78, 12.83], [-0.27, 8.16, 13.21], [-0.24, 6.97, 13.36], [-5.11, 5.77, 13.5], [2.42, 11.12, 13.88], [-0.74, 10.77, 14.04], [1.68, 10.77, 15.4], [0.01, 11.12, 15.55], [-0.27, 12.74, 15.94], [2.18, 6.97, 16.08], [2.14, 8.16, 16.22], [2.42, 9.78, 16.6], [-0.74, 10.14, 16.76], [1.68, 10.14, 18.12], [0.01, 9.78, 18.28], [-0.27, 8.16, 18.66], [-0.24, 6.97, 18.8], [-5.11, 5.77, 18.94], [2.42, 11.12, 19.33], [-0.74, 10.77, 19.48], [1.67, 10.75, 20.82], [-0.01, 11.05, 21.02], [-0.3, 12.65, 21.49], [2.18, 6.88, 21.4], [2.18, 8.08, 21.31], [2.44, 9.65, 21.89], [-0.76, 9.97, 22.14], [1.67, 9.96, 23.4], [0.09, 9.29, 23.49], [0.13, 7.57, 23.37], [0.22, 6.5, 23.9], [-4.15, 5.41, 24.45], [2.63, 10.68, 24.63], [-0.63, 9.72, 24.9], [-3.15, 9.65, 7.31], [-4.64, 9.3, 7.8], [-5.37, 7.8, 7.73], [-5.12, 6.6, 7.76], [4.68, 5.42, 7.79], [-2.44, 10.76, 8.32], [1.66, 3.5, 8.6], [-3.16, 10.71, 9.94], [2.42, 4.1, 10.06], [2.15, 5.76, 10.24], [-2.63, 6.93, 10.54], [-2.65, 8.1, 10.82], [-2.41, 9.76, 11.16], [1.67, 3.19, 11.32], [-3.15, 10.14, 12.68], [2.42, 2.82, 12.83], [-5.11, 8.16, 13.21], [-5.08, 6.97, 13.36], [4.56, 5.77, 13.5], [-2.41, 11.12, 13.88], [1.68, 3.8, 14.04], [-3.15, 10.77, 15.4], [2.42, 4.15, 15.55], [2.14, 5.77, 15.94], [-2.66, 6.97, 16.08], [-2.69, 8.16, 16.22], [-2.41, 9.78, 16.6], [1.68, 3.17, 16.76], [-3.15, 10.14, 18.12], [2.42, 2.82, 18.28], [-5.11, 8.16, 18.66], [-5.08, 6.97, 18.8], [4.56, 5.77, 18.94], [-2.41, 11.12, 19.33], [1.68, 3.8, 19.48], [-3.16, 10.73, 20.87], [2.41, 4.07, 21.04], [2.11, 5.68, 21.49], [-2.68, 6.88, 21.52], [-2.72, 8.08, 21.55], [-2.46, 9.68, 22.06], [1.7, 3.03, 22.22], [-3.19, 9.94, 23.67], [2.38, 2.44, 23.74], [-4.77, 7.63, 23.67], [-4.51, 6.53, 24.03], [5.36, 5.34, 24.28], [-1.98, 10.68, 24.75], [1.35, 2.8, 25.0], [-0.73, 2.68, 7.31], [-2.22, 2.33, 7.8], [4.3, 7.8, 7.73], [4.55, 6.6, 7.76], [-0.15, 5.42, 7.79], [-0.02, 3.79, 8.32], [-3.17, 3.5, 8.6], [-0.74, 3.74, 9.94], [-2.42, 4.1, 10.06], [-2.69, 5.76, 10.24], [7.04, 6.93, 10.54], [-0.23, 1.13, 10.82], [0.0, 2.79, 11.16], [-3.16, 3.19, 11.32], [-0.74, 3.17, 12.68], [-2.41, 2.82, 12.83], [4.56, 8.16, 13.21], [4.59, 6.97, 13.36], [-0.27, 5.77, 13.5], [0.01, 4.15, 13.88], [-3.15, 3.8, 14.04], [-0.74, 3.8, 15.4], [-2.41, 4.15, 15.55], [-2.69, 5.77, 15.94], [7.01, 6.97, 16.08], [-0.27, 1.2, 16.22], [0.01, 2.82, 16.6], [-3.15, 3.17, 16.76], [-0.74, 3.17, 18.12], [-2.41, 2.82, 18.28], [4.56, 8.16, 18.66], [4.59, 6.97, 18.8], [-0.27, 5.77, 18.94], [0.01, 4.15, 19.33], [-3.15, 3.8, 19.48], [-0.72, 3.77, 20.84], [-2.4, 4.07, 21.02], [-2.7, 5.67, 21.5], [7.05, 6.88, 21.44], [-0.16, 1.11, 21.4], [0.02, 2.7, 21.97], [4.1, 9.94, 22.1], [-0.86, 2.96, 23.44], [4.81, 9.27, 23.54], [4.86, 7.55, 23.43], [5.1, 6.45, 23.87], [0.34, 5.42, 24.46], [0.01, 3.76, 24.68], [3.95, 9.71, 24.9], [0.28, 5.7, 42.95], [-1.53, 7.44, 43.15], [-1.53, 7.45, 40.5], [0.28, 9.19, 40.41], [-3.35, 9.19, 37.8], [-1.53, 7.45, 37.8], [-1.53, 7.45, 35.16], [-3.35, 5.71, 35.16], [-3.35, 9.19, 32.52], [-1.53, 7.45, 32.52], [-1.55, 7.41, 29.79], [-3.33, 9.17, 29.97], [-3.45, 9.11, 27.5], [-1.61, 7.37, 27.19], [3.9, 9.19, 42.95], [2.09, 10.93, 43.15], [2.09, 10.93, 40.5], [-3.35, 5.7, 40.41], [0.28, 12.67, 37.8], [2.09, 10.93, 37.8], [2.09, 10.93, 35.16], [0.28, 9.19, 35.16], [0.28, 12.67, 32.52], [2.09, 10.93, 32.52], [2.11, 10.91, 29.98], [0.27, 12.61, 29.79], [0.21, 12.69, 27.25], [1.89, 10.91, 26.69], [0.28, 2.22, 42.95], [-1.53, 3.96, 43.15], [-1.53, 3.96, 40.5], [0.28, 5.7, 40.41], [-3.35, 5.71, 37.8], [-1.53, 3.96, 37.8], [-1.53, 3.96, 35.16], [3.91, 9.19, 35.16], [-3.35, 5.71, 32.52], [-1.53, 3.96, 32.52], [-1.51, 3.95, 30.0], [-3.34, 5.64, 29.86], [-3.3, 5.72, 26.52], [-1.2, 3.96, 26.56], [-3.35, 9.19, 42.95], [2.09, 3.96, 43.15], [2.09, 3.96, 40.5], [3.91, 5.7, 40.41], [0.28, 5.71, 37.8], [2.09, 3.96, 37.8], [2.09, 3.96, 35.16], [0.28, 2.22, 35.16], [0.28, 5.71, 32.52], [2.09, 3.96, 32.52], [2.08, 3.98, 29.94], [0.25, 5.72, 29.88], [0.38, 5.74, 27.25], [2.16, 4.02, 27.53], [3.9, 5.7, 42.95], [2.09, 7.44, 43.15], [2.09, 7.45, 40.5], [3.91, 9.19, 40.41], [0.28, 9.19, 37.8], [2.09, 7.45, 37.8], [2.09, 7.45, 35.16], [0.28, 5.71, 35.16], [0.28, 9.19, 32.52], [2.09, 7.45, 32.52], [2.06, 7.51, 29.71], [0.25, 9.24, 29.75], [0.05, 9.13, 26.74], [2.05, 7.52, 27.08], [0.28, 12.67, 42.95], [5.72, 7.44, 43.15], [5.72, 7.45, 40.5], [0.28, 2.22, 40.41], [3.91, 9.19, 37.8], [5.72, 7.45, 37.8], [5.72, 7.45, 35.16], [3.91, 5.71, 35.16], [3.91, 9.19, 32.52], [5.72, 7.45, 32.52], [5.75, 7.5, 29.73], [3.92, 9.25, 29.64], [4.01, 9.1, 26.83], [5.8, 7.45, 27.13], [-3.35, 5.7, 42.95], [-5.16, 7.44, 43.15], [-5.16, 7.45, 40.5], [-3.35, 9.19, 40.41], [0.28, 2.22, 37.8], [-5.16, 7.45, 37.8], [-5.16, 7.45, 35.16], [0.28, 12.67, 35.16], [0.28, 2.22, 32.52], [-5.16, 7.45, 32.52], [-5.15, 7.4, 29.83], [0.28, 2.21, 29.88], [0.64, 2.16, 26.89], [-5.08, 7.3, 27.26], [0.28, 9.19, 42.95], [-1.53, 10.93, 43.15], [-1.53, 10.93, 40.5], [0.28, 12.67, 40.41], [3.91, 5.71, 37.8], [-1.53, 10.93, 37.8], [-1.53, 10.93, 35.16], [-3.35, 9.19, 35.16], [3.91, 5.71, 32.52], [-1.53, 10.93, 32.52], [-1.56, 10.92, 30.0], [3.94, 5.77, 29.93], [3.8, 5.85, 27.41], [-1.88, 10.98, 27.01]], "largest_force_eV_per_A": 0.06}, "run_times": ["structure search with the learned potential PET-MAD and D3 (259 atoms): 946 s on 16 vCPUs (AMD EPYC).", "r²SCAN+rVV10 potentials and edges of a bulk crystal in our DFT code, 2 runs (2 to 14 atoms): 3 to 5 s each on 16 vCPUs (AMD EPYC).", "HSE06 band edges of a bulk crystal in our DFT code, 2 runs (2 to 14 atoms): 4 to 16 s each on 16 vCPUs (AMD EPYC).", "r²SCAN+rVV10 relaxation of a slab in our DFT code, 3 runs (112 to 259 atoms): 70 to 488 s each on 16 vCPUs (AMD EPYC).", "r²SCAN+rVV10 single point of a slab in our DFT code, 3 runs (112 to 259 atoms): 38 to 177 s each on 16 vCPUs (AMD EPYC, Intel Xeon)."]}